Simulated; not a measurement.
{"material": "P6₃/mmc V₂AlC(0001) on Pnnm PtO₂(100)", "family": "metals on semiconductors and insulators", "design": {"substrate": "PtO2", "film": "V2AlC", "fit": 1}, "method": "One abrupt interface between two stoichiometric slabs in vacuum, at 0 K, with the film strained to the substrate. Indices are on the axes of each space group's standard setting. Each crystal was relaxed beforehand in r²SCAN+rVV10 in VASP. The learned potential PET-MAD ranked its faces and endings, and with D3 chose the arrangement, and but for magnetic metals and some other magnets set the film's thinning and inner displacements and each slab's far face, which DFT holds as they are. r²SCAN+rVV10 in our DFT code (PAW, 480 eV, dipole correction) relaxed up to 6 Å on each side of the interface, and the same atoms of each slab alone, for up to three pairs of endings. The values are those of the pair with the highest work of separation less the cost of its two cuts, which is the potential's less what the bare slabs gain in DFT. Band edges are those of the unstrained bulk crystals in HSE06, plus any spin–orbit shift from r²SCAN in VASP, lined up by the atoms' potentials in each slab's middle, and followed to the interface along any field there.", "check_against_measurements": {"summary": "The barriers were compared with published measurements on 249 pairs, whatever face was measured and with a pair's two barriers related by its measured gap, and were 0.45 eV off for electrons and 0.53 for holes (root mean square), with the largest misses on wide gaps. Their differences between two substrates under one metal beat predicting none, though for electrons only narrowly without the gaps of over 5 eV, but those between two metals on one substrate didn't: they were 0.44 eV off against 0.38, though 70% of those measured at 0.2 eV or more had the right sign. The works were compared with those of 62 pairs, mostly from liquid drops on ceramics or glass and then raised by 28% (the median by which the solid metals' calculated surface energies exceed their liquids' measured surface tensions), and were 0.76 J/m² too high on average, most of all on nitrides, SiC and diamond, and their differences were worse than predicting none (1.04 against 0.54 J/m²). The dipole is unchecked. Where two metals' barriers were calculated to differ by 0.65 eV or more, the measured difference was typically a third of that, so a ranking of metals is the calculation's, and may not hold in real contacts. The 25 electron barriers that were calculated at 0.6 eV or less, with 1.5 eV or more for holes, were 0.5 eV too low on average. About a fifth of the library was added after this comparison: most of its magnets, ordered alloys and semimetals, every crystal of over 24 atoms, and those with Pr, Nd or a noble gas. Eleven electron barriers with those metals, seven of them Cr's, were then 0.77 eV off, or 0.43 without Cr on BN, which was 2.2 eV too low. Three more were stopped unfinished.", "properties": {"electron barrier": {"bar": "missed, with an error in a change of substrate of 0.63 eV, against a bar of 0.40 and 1.31 for predicting no change", "least_change_taken_as_resolved": "0.65 eV"}, "hole barrier": {"bar": "missed, with an error in a change of substrate of 0.80 eV, against a bar of 0.40 and 1.71 for predicting no change", "least_change_taken_as_resolved": "0.8 eV"}}, "failed": {"a barrier's change between two metals on one substrate": "an error of 0.44 eV, against a bar of 0.40 and 0.38 for predicting no change", "work of separation": "an error in a change of 1.04 J/m², against a bar of 0.45 and 0.54 for predicting no change"}}, "known_limit": "Against measurements of liquid metals on crystals with a gap, this method's works of separation did worse than predicting no change. They are those of ideal, clean faces, and can be many times the measured ones, above all on diamond, SiC and nitrides.", "warnings": ["Nothing tests how far the two crystals would react in time, or whether this interface could be grown. Other faces, endings or oxygen contents can give very different values."], "caution": "Some of these results are doubtful; see the notes after them.", "substrate": {"formula": "PtO2", "space_group": "Pnnm", "lattice_lengths_A": [4.501, 4.525, 3.154], "face": "(100)", "cells_in_the_ending": 1, "outer_planes_before_relaxing": "O, Pt at 0.6 Å, O at 1.3 Å, O at 2.3 Å", "on_the_relaxed_bare_face": "each element's outermost atom lies at a depth of 0.0 Å for O and 0.9 Å for Pt", "hse06_gap_eV": 2.11, "r2scan_rvv10_gap_without_spin_orbit_coupling_eV": 0.87, "spin_orbit_coupling_included": true, "bare_ionisation_energy_eV": 8.12, "bare_electron_affinity_eV": 6.0}, "film": {"formula": "V2AlC", "space_group": "P6_3/mmc", "lattice_lengths_A": [2.88, 2.88, 13.097], "face": "(0001)", "cells_in_the_ending": 1, "outer_planes_before_relaxing": "V, C at 1.1 Å, V at 2.3 Å", "on_the_relaxed_bare_face": "each element's outermost atom lies at a depth of 0.0 Å for V, 1.1 Å for C and 4.4 Å for Al", "note": "The lattice lengths are the unstrained crystal's, and the bare levels the strained film's.", "bare_work_function_eV": 4.88}, "fit": "10 cells of V₂AlC(0001) on 5 of PtO₂(100), with [14-50] along [012], in 71.4 Å² and 230 atoms; the film is strained by +3.7% and −4.2% in the plane and +0.3% along its normal", "values": {"electron_barrier_eV": 1.03, "hole_barrier_eV": 1.08, "work_of_separation_J_per_m2": 5.9, "shortest_distance_across_A": 1.87, "interface_dipole_eV": -2.15}, "standard_errors": {}, "definitions": {"electron_barrier_eV": "The substrate's conduction edge less the Fermi level.", "hole_barrier_eV": "The Fermi level less the substrate's valence edge.", "work_of_separation_J_per_m2": "The energy to part the interface into two relaxed slabs, with the film still strained.", "shortest_distance_across_A": "The shortest distance between an atom of the substrate and one of the film.", "interface_dipole_eV": "How far joining raises the film's levels against the substrate's, from where a common vacuum level puts them."}, "search": ["the learned potential PET-MAD, with D3's dispersion, relaxed 32 placings of 2 pairs of endings, and has a work of separation of 6.43 J/m² for this one", "PtO₂ ends, before relaxing and in one cell of its face, in O, Pt at 0.6 Å, O at 1.3 Å, O at 2.3 Å", "V₂AlC ends, before relaxing and in one cell of its face, in V, C at 1.1 Å, V at 2.3 Å"], "other_endings": ["in the same DFT with V₂AlC ending in Al, V at 2.1 Å, which ranks 0.20 J/m² behind: electron barrier 1.02 eV, hole barrier 1.10 eV, dipole −2.68 eV and work of separation 5.65 J/m², with a bare work function of 4.34 eV for V₂AlC and Al–O nearest across (its joined cell's furthest atom, of O, moved 2.02 Å; less sure, for states deep in a bare slab's gap, a rearranged joined cell and the start of a reaction or of mixing)"], "bonding": "shortest distance across 1.87 Å (V–O, the film's atom first); contacts within 1.17 times their covalent radii and 0.7 Å of both atoms' shortest: V–O 19.6 per nm² at 1.87–2.18 Å, V–Pt 8.4 per nm² at 2.41–2.78 Å", "structure": {"cell_A": [[-6.309, 4.525, 0.0], [-3.154, -9.05, 0.0], [0.0, 0.0, 48.0]], "symbols": "O Pt O O Pt O O Pt O O Pt O O Pt O O Pt O O Pt O O Pt O O Pt O O Pt O O Pt O O Pt O O Pt O O Pt O O Pt O O Pt O O Pt O O Pt O O Pt O O Pt O O Pt O O Pt O O Pt O O Pt O O Pt O O Pt O O Pt O O Pt O O Pt O O Pt O O Pt O O Pt O O Pt O O Pt O O Pt O O Pt O O Pt O O Pt O O Pt O O Pt O O Pt O O Pt O O Pt O O Pt O O Pt O O Pt O O Pt O O Pt O O Pt O O Pt O Al V C V Al V C V Al V C V Al V C V Al V C V Al V C V Al V C V Al V C V Al V C V Al V C V Al V C V Al V C V Al V C V Al V C V Al V C V Al V C V Al V C V Al V C V Al V C V Al V C V", "substrate_atoms": 150, "positions_from_the_learned_potential_A": [[-6.31, -3.08, 6.78], [-4.73, -2.25, 7.63], [-6.31, -1.15, 8.24], [-4.73, -3.43, 9.22], [-6.31, -4.53, 9.86], [-4.73, -1.08, 10.51], [-6.31, -3.34, 11.47], [-4.73, -2.26, 12.12], [-6.31, -1.18, 12.75], [-4.73, -3.44, 13.74], [-6.31, -4.52, 14.37], [-4.73, -1.08, 15.0], [-6.31, -3.35, 15.99], [-4.73, -2.26, 16.62], [-6.31, -1.18, 17.25], [-4.73, -3.44, 18.24], [-6.31, -4.52, 18.87], [-4.73, -1.08, 19.5], [-6.31, -3.35, 20.49], [-4.73, -2.26, 21.12], [-6.31, -1.18, 21.75], [-4.73, -3.44, 22.74], [-6.32, -4.53, 23.36], [-4.72, -1.08, 23.99], [-6.32, -3.34, 24.94], [-4.74, -2.28, 25.59], [-6.27, -1.2, 26.23], [-4.78, -3.39, 27.23], [-6.31, -4.4, 27.93], [-3.63, -1.34, 29.13], [-6.31, 1.44, 6.78], [-4.73, 2.27, 7.63], [-6.31, 3.37, 8.24], [-4.73, 1.1, 9.22], [-6.31, -0.0, 9.86], [-7.88, -5.61, 10.51], [-6.31, 1.19, 11.47], [-4.73, 2.26, 12.12], [-6.31, 3.35, 12.75], [-4.73, 1.08, 13.74], [-6.31, 0.0, 14.37], [-7.89, -5.61, 15.0], [-6.31, 1.18, 15.99], [-4.73, 2.26, 16.62], [-6.31, 3.35, 17.25], [-4.73, 1.08, 18.24], [-6.31, 0.0, 18.87], [-7.89, -5.61, 19.5], [-6.31, 1.18, 20.49], [-4.73, 2.26, 21.12], [-6.31, 3.35, 21.75], [-4.73, 1.08, 22.74], [-6.3, 0.0, 23.37], [-7.9, -5.61, 24.05], [-6.31, 1.15, 24.99], [-4.76, 2.24, 25.67], [-6.35, 3.24, 26.42], [-4.73, 1.09, 27.39], [-6.11, -0.18, 28.05], [-8.03, -5.07, 28.99], [-3.15, -3.08, 6.78], [-1.58, -2.25, 7.63], [-3.16, -1.15, 8.24], [-1.58, -3.43, 9.22], [-3.15, -4.53, 9.86], [-1.58, -1.08, 10.51], [-3.15, -3.34, 11.47], [-1.58, -2.26, 12.12], [-3.15, -1.18, 12.75], [-1.58, -3.44, 13.74], [-3.15, -4.52, 14.37], [-1.58, -1.08, 15.0], [-3.15, -3.35, 15.99], [-1.58, -2.26, 16.62], [-3.15, -1.18, 17.25], [-1.58, -3.44, 18.24], [-3.15, -4.52, 18.87], [-1.58, -1.08, 19.5], [-3.15, -3.35, 20.49], [-1.58, -2.26, 21.12], [-3.15, -1.18, 21.75], [-1.58, -3.44, 22.74], [-3.15, -4.52, 23.35], [-1.57, -1.07, 24.06], [-3.17, -3.37, 24.96], [-1.59, -2.32, 25.65], [-3.14, -1.28, 26.32], [-1.55, -3.58, 27.22], [-3.05, -4.46, 28.11], [-0.83, -2.22, 29.22], [-3.15, 1.44, 6.78], [-4.73, -6.78, 7.63], [-6.31, -5.68, 8.24], [-1.58, 1.1, 9.22], [-3.15, -0.0, 9.86], [-4.73, -5.61, 10.51], [-3.15, 1.19, 11.47], [-4.73, -6.79, 12.12], [-6.31, -5.7, 12.75], [-1.58, 1.08, 13.74], [-3.15, 0.0, 14.37], [-4.73, -5.61, 15.0], [-3.15, 1.18, 15.99], [-4.73, -6.79, 16.62], [-6.31, -5.7, 17.25], [-1.58, 1.08, 18.24], [-3.15, 0.0, 18.87], [-4.73, -5.61, 19.5], [-3.15, 1.18, 20.49], [-4.73, -6.79, 21.12], [-6.31, -5.7, 21.75], [-1.58, 1.08, 22.74], [-3.15, 0.0, 23.38], [-4.73, -5.6, 23.94], [-3.15, 1.19, 24.98], [-4.73, -6.69, 25.55], [-6.34, -5.74, 26.27], [-4.75, -7.64, 27.24], [-2.82, 0.13, 27.94], [-4.71, -5.54, 28.81], [-3.15, -7.61, 6.78], [-7.89, -2.25, 7.63], [-3.16, -5.68, 8.24], [-7.88, -3.43, 9.22], [-6.31, 4.52, 9.86], [-7.88, -1.08, 10.51], [-3.15, -7.86, 11.47], [-7.89, -2.26, 12.12], [-3.15, -5.7, 12.75], [-7.89, -3.44, 13.74], [0.0, 0.0, 14.37], [-7.89, -1.08, 15.0], [-3.15, -7.87, 15.99], [-7.89, -2.26, 16.62], [-3.15, -5.7, 17.25], [-7.89, -3.44, 18.24], [0.0, 0.0, 18.87], [-7.89, -1.08, 19.5], [-3.15, -7.87, 20.49], [-7.89, -2.26, 21.12], [-3.15, -5.7, 21.75], [-7.89, -3.44, 22.74], [-0.0, -0.0, 23.39], [-7.89, -1.07, 23.98], [-3.15, -7.84, 24.98], [-7.87, -2.23, 25.59], [-3.13, -5.72, 26.33], [-7.82, -3.35, 27.23], [-3.32, -8.69, 27.96], [-6.99, -1.72, 29.02], [-5.88, -3.14, 41.22], [-7.54, -3.42, 39.01], [-6.38, -4.61, 37.89], [-5.85, -3.09, 36.75], [-7.51, -3.37, 34.6], [-5.83, -3.1, 32.43], [-6.41, -4.61, 31.3], [-7.5, -3.36, 30.13], [-2.41, -6.76, 41.22], [-4.07, -7.04, 39.01], [-2.91, -8.23, 37.89], [-2.38, -6.71, 36.75], [-4.04, -6.99, 34.6], [-2.4, -6.71, 32.46], [-2.9, -8.2, 31.3], [-4.08, -7.03, 30.13], [-6.51, -0.42, 41.22], [-1.87, -5.23, 39.01], [-7.01, -1.9, 37.89], [-6.48, -0.38, 36.75], [-1.83, -5.18, 34.6], [-6.46, -0.39, 32.48], [-7.01, -1.92, 31.44], [-8.1, -0.74, 30.19], [-4.3, 1.39, 41.22], [-5.97, 1.11, 39.01], [-4.8, -0.09, 37.89], [-4.27, 1.43, 36.75], [-5.93, 1.16, 34.6], [-4.26, 1.43, 32.45], [-4.82, -0.1, 31.35], [-6.07, 1.15, 30.23], [-5.25, -5.85, 41.22], [-6.91, -6.13, 39.01], [-2.6, 1.72, 37.89], [-5.22, -5.81, 36.75], [-6.88, -6.08, 34.6], [-5.23, -5.8, 32.44], [-2.58, 1.75, 31.29], [-6.99, -6.12, 30.25], [-3.04, -4.04, 41.22], [-4.7, -4.32, 39.01], [-3.54, -5.52, 37.89], [-3.01, -4.0, 36.75], [-4.67, -4.27, 34.6], [-3.01, -4.0, 32.44], [-3.53, -5.54, 31.32], [-4.66, -4.35, 30.25], [-0.84, -2.23, 41.22], [-2.5, -2.51, 39.01], [-1.33, -3.71, 37.89], [-0.8, -2.19, 36.75], [-2.46, -2.46, 34.6], [-0.82, -2.19, 32.49], [-1.33, -3.74, 31.37], [-2.48, -2.55, 30.15], [-8.09, -4.95, 41.22], [-0.29, -0.7, 39.01], [-5.43, 2.63, 37.89], [-8.06, -4.9, 36.75], [-0.25, -0.65, 34.6], [-8.08, -4.86, 32.45], [-5.45, 2.63, 31.38], [-0.32, -0.74, 30.26], [-3.67, -1.33, 41.22], [-5.34, -1.61, 39.01], [-4.17, -2.8, 37.89], [-3.64, -1.28, 36.75], [-5.3, -1.56, 34.6], [-3.65, -1.32, 32.48], [-4.19, -2.79, 31.33], [-5.34, -1.52, 30.09], [-1.47, 0.48, 41.22], [-3.13, 0.2, 39.01], [-1.96, -0.99, 37.89], [-1.43, 0.53, 36.75], [-3.09, 0.25, 34.6], [-1.42, 0.56, 32.43], [-1.97, -1.01, 31.39], [-3.15, 0.14, 30.33]], "relaxed_positions_A": [[-6.31, -3.08, 6.78], [-4.73, -2.25, 7.63], [-6.31, -1.15, 8.24], [-4.73, -3.43, 9.22], [-6.31, -4.53, 9.86], [-4.73, -1.08, 10.51], [-6.31, -3.34, 11.47], [-4.73, -2.26, 12.12], [-6.31, -1.18, 12.75], [-4.73, -3.44, 13.74], [-6.31, -4.52, 14.37], [-4.73, -1.08, 15.0], [-6.31, -3.35, 15.99], [-4.73, -2.26, 16.62], [-6.31, -1.18, 17.25], [-4.73, -3.44, 18.24], [-6.31, -4.52, 18.87], [-4.73, -1.08, 19.5], [-6.31, -3.35, 20.49], [-4.73, -2.26, 21.12], [-6.31, -1.18, 21.75], [-4.73, -3.44, 22.74], [-6.32, -4.52, 23.36], [-4.72, -1.08, 23.98], [-6.32, -3.32, 24.94], [-4.74, -2.27, 25.59], [-6.27, -1.2, 26.22], [-4.8, -3.35, 27.23], [-6.31, -4.43, 27.91], [-3.64, -1.35, 29.11], [-6.31, 1.44, 6.78], [-4.73, 2.27, 7.63], [-6.31, 3.37, 8.24], [-4.73, 1.1, 9.22], [-6.31, -0.0, 9.86], [-7.88, -5.61, 10.51], [-6.31, 1.19, 11.47], [-4.73, 2.26, 12.12], [-6.31, 3.35, 12.75], [-4.73, 1.08, 13.74], [-6.31, 0.0, 14.37], [-7.89, -5.61, 15.0], [-6.31, 1.18, 15.99], [-4.73, 2.26, 16.62], [-6.31, 3.35, 17.25], [-4.73, 1.08, 18.24], [-6.31, 0.0, 18.87], [-7.89, -5.61, 19.5], [-6.31, 1.18, 20.49], [-4.73, 2.26, 21.12], [-6.31, 3.35, 21.75], [-4.73, 1.08, 22.74], [-6.3, 0.0, 23.37], [-7.9, -5.62, 24.03], [-6.3, 1.15, 25.0], [-4.76, 2.24, 25.66], [-6.35, 3.22, 26.4], [-4.71, 1.07, 27.4], [-6.1, -0.21, 28.09], [-8.05, -5.12, 28.97], [-3.15, -3.08, 6.78], [-1.58, -2.25, 7.63], [-3.16, -1.15, 8.24], [-1.58, -3.43, 9.22], [-3.15, -4.53, 9.86], [-1.58, -1.08, 10.51], [-3.15, -3.34, 11.47], [-1.58, -2.26, 12.12], [-3.15, -1.18, 12.75], [-1.58, -3.44, 13.74], [-3.15, -4.52, 14.37], [-1.58, -1.08, 15.0], [-3.15, -3.35, 15.99], [-1.58, -2.26, 16.62], [-3.15, -1.18, 17.25], [-1.58, -3.44, 18.24], [-3.15, -4.52, 18.87], [-1.58, -1.08, 19.5], [-3.15, -3.35, 20.49], [-1.58, -2.26, 21.12], [-3.15, -1.18, 21.75], [-1.58, -3.44, 22.74], [-3.15, -4.52, 23.35], [-1.57, -1.07, 24.04], [-3.17, -3.34, 24.95], [-1.59, -2.32, 25.64], [-3.13, -1.27, 26.3], [-1.54, -3.59, 27.18], [-3.03, -4.42, 28.13], [-0.86, -2.23, 29.17], [-3.15, 1.44, 6.78], [-4.73, -6.78, 7.63], [-6.31, -5.68, 8.24], [-1.58, 1.1, 9.22], [-3.15, -0.0, 9.86], [-4.73, -5.61, 10.51], [-3.15, 1.19, 11.47], [-4.73, -6.79, 12.12], [-6.31, -5.7, 12.75], [-1.58, 1.08, 13.74], [-3.15, 0.0, 14.37], [-4.73, -5.61, 15.0], [-3.15, 1.18, 15.99], [-4.73, -6.79, 16.62], [-6.31, -5.7, 17.25], [-1.58, 1.08, 18.24], [-3.15, 0.0, 18.87], [-4.73, -5.61, 19.5], [-3.15, 1.18, 20.49], [-4.73, -6.79, 21.12], [-6.31, -5.7, 21.75], [-1.58, 1.08, 22.74], [-3.15, 0.0, 23.37], [-4.73, -5.6, 23.91], [-3.14, 1.2, 24.98], [-4.73, -6.68, 25.53], [-6.34, -5.7, 26.2], [-4.76, -7.59, 27.24], [-2.82, 0.16, 27.93], [-4.68, -5.52, 28.77], [-3.15, -7.61, 6.78], [-7.89, -2.25, 7.63], [-3.16, -5.68, 8.24], [-7.88, -3.43, 9.22], [-6.31, 4.52, 9.86], [-7.88, -1.08, 10.51], [-3.15, -7.86, 11.47], [-7.89, -2.26, 12.12], [-3.15, -5.7, 12.75], [-7.89, -3.44, 13.74], [0.0, 0.0, 14.37], [-7.89, -1.08, 15.0], [-3.15, -7.87, 15.99], [-7.89, -2.26, 16.62], [-3.15, -5.7, 17.25], [-7.89, -3.44, 18.24], [0.0, 0.0, 18.87], [-7.89, -1.08, 19.5], [-3.15, -7.87, 20.49], [-7.89, -2.26, 21.12], [-3.15, -5.7, 21.75], [-7.89, -3.44, 22.74], [-0.0, 0.0, 23.38], [-7.89, -1.07, 23.97], [-3.16, -7.84, 24.98], [-7.87, -2.22, 25.58], [-3.13, -5.7, 26.3], [-7.83, -3.4, 27.18], [-3.32, -8.64, 27.98], [-7.02, -1.79, 28.97], [-5.89, -3.12, 41.23], [-7.55, -3.4, 39.02], [-6.39, -4.59, 37.9], [-5.86, -3.07, 36.76], [-7.52, -3.35, 34.61], [-5.85, -3.11, 32.43], [-6.43, -4.62, 31.29], [-7.52, -3.34, 30.11], [-2.42, -6.74, 41.23], [-4.08, -7.02, 39.02], [-2.92, -8.21, 37.9], [-2.39, -6.69, 36.76], [-4.05, -6.97, 34.61], [-2.42, -6.71, 32.45], [-2.91, -8.19, 31.29], [-4.12, -7.06, 30.12], [-6.52, -0.41, 41.23], [-1.87, -5.21, 39.02], [-7.02, -1.88, 37.9], [-6.49, -0.36, 36.76], [-1.84, -5.16, 34.61], [-6.48, -0.38, 32.45], [-7.04, -1.92, 31.43], [-8.12, -0.77, 30.15], [-4.31, 1.4, 41.23], [-5.97, 1.13, 39.02], [-4.81, -0.07, 37.9], [-4.28, 1.45, 36.76], [-5.94, 1.17, 34.61], [-4.29, 1.43, 32.45], [-4.83, -0.12, 31.35], [-6.07, 1.16, 30.19], [-5.26, -5.84, 41.23], [-6.92, -6.11, 39.02], [-2.6, 1.74, 37.9], [-5.22, -5.79, 36.76], [-6.88, -6.07, 34.61], [-5.23, -5.8, 32.44], [-2.58, 1.74, 31.32], [-7.01, -6.16, 30.25], [-3.05, -4.03, 41.23], [-4.71, -4.3, 39.02], [-3.55, -5.5, 37.9], [-3.02, -3.98, 36.76], [-4.68, -4.26, 34.61], [-3.02, -4.0, 32.42], [-3.54, -5.54, 31.3], [-4.71, -4.36, 30.23], [-0.84, -2.22, 41.23], [-2.5, -2.49, 39.02], [-1.34, -3.69, 37.9], [-0.81, -2.17, 36.76], [-2.47, -2.45, 34.61], [-0.82, -2.2, 32.48], [-1.33, -3.75, 31.34], [-2.49, -2.54, 30.16], [-8.1, -4.93, 41.23], [-0.3, -0.68, 39.02], [-5.44, 2.65, 37.9], [-8.06, -4.88, 36.76], [-0.26, -0.64, 34.61], [-8.1, -4.87, 32.43], [-5.46, 2.64, 31.37], [-0.36, -0.75, 30.24], [-3.68, -1.31, 41.23], [-5.34, -1.59, 39.02], [-4.18, -2.78, 37.9], [-3.65, -1.26, 36.76], [-5.31, -1.54, 34.61], [-3.66, -1.32, 32.47], [-4.22, -2.8, 31.33], [-5.36, -1.56, 30.08], [-1.47, 0.5, 41.23], [-3.14, 0.22, 39.02], [-1.97, -0.97, 37.9], [-1.44, 0.55, 36.76], [-3.1, 0.27, 34.61], [-1.45, 0.55, 32.43], [-2.01, -1.0, 31.38], [-3.19, 0.17, 30.31]], "largest_force_eV_per_A": 0.051}, "notes_on_the_results": {"warnings": ["Alone, the slab of PtO₂ has states deep in its gap, as a face that isn't fully reconstructed does. Its bare levels, the dipole and the work may therefore be far from a real surface's, and so may the line-up where the crystals hardly bond.", "The joined cell has rearranged, moving an atom of O in PtO₂ by 1.5 Å, and another search could end elsewhere.", "The crystals have begun to react or mix, and the values include that. These atoms have lost at least half of their shortest bonds to their own crystal, and are bonded to the other: 3 O of PtO₂ (from Pt to V)."]}, "run_times": ["structure search with the learned potential PET-MAD and D3 (230 atoms): 739 s on 16 vCPUs (Intel Xeon).", "r²SCAN+rVV10 potentials and edges of a bulk crystal in our DFT code (6 atoms): 5 s on 16 vCPUs (AMD EPYC).", "HSE06 band edges of a bulk crystal in our DFT code (6 atoms): 6 s on 16 vCPUs (AMD EPYC).", "r²SCAN+rVV10 relaxation of a slab in our DFT code, 5 runs (80 to 230 atoms): 50 to 1,173 s each on 16 vCPUs (AMD EPYC, Intel Xeon).", "r²SCAN+rVV10 single point of a slab in our DFT code, 2 runs (230 atoms): 315 to 387 s each on 60 vCPUs (Intel Xeon).", "r²SCAN+rVV10 single point of a slab in our DFT code, 3 runs (80 to 150 atoms): 28 to 224 s each on 16 vCPUs (AMD EPYC)."]}